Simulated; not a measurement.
{"material": "Fm-3m VN(100) on Pmmm KAuO₂(010)", "family": "metals on semiconductors and insulators", "design": {"substrate": "KAuO2", "film": "VN", "fit": 1}, "method": "One abrupt interface between two stoichiometric slabs in vacuum, at 0 K, with the film strained to the substrate. Indices are on the axes of each space group's standard setting. Each crystal was relaxed beforehand in r²SCAN+rVV10 in VASP. The learned potential PET-MAD ranked its faces and endings, and with D3 chose the arrangement, and but for magnetic metals and some other magnets set the film's thinning and inner displacements and each slab's far face, which DFT holds as they are. r²SCAN+rVV10 in our DFT code (PAW, 480 eV, dipole correction) relaxed up to 6 Å on each side of the interface, and the same atoms of each slab alone, for up to three pairs of endings. The values are those of the pair with the highest work of separation less the cost of its two cuts, which is the potential's less what the bare slabs gain in DFT. Band edges are those of the unstrained bulk crystals in HSE06, plus any spin–orbit shift from r²SCAN in VASP, lined up by the atoms' potentials in each slab's middle, and followed to the interface along any field there.", "check_against_measurements": {"summary": "The barriers were compared with published measurements on 249 pairs, whatever face was measured and with a pair's two barriers related by its measured gap, and were 0.45 eV off for electrons and 0.53 for holes (root mean square), with the largest misses on wide gaps. Their differences between two substrates under one metal beat predicting none, though for electrons only narrowly without the gaps of over 5 eV, but those between two metals on one substrate didn't: they were 0.44 eV off against 0.38, though 70% of those measured at 0.2 eV or more had the right sign. The works were compared with those of 62 pairs, mostly from liquid drops on ceramics or glass and then raised by 28% (the median by which the solid metals' calculated surface energies exceed their liquids' measured surface tensions), and were 0.76 J/m² too high on average, most of all on nitrides, SiC and diamond, and their differences were worse than predicting none (1.04 against 0.54 J/m²). The dipole is unchecked. Where two metals' barriers were calculated to differ by 0.65 eV or more, the measured difference was typically a third of that, so a ranking of metals is the calculation's, and may not hold in real contacts. The 25 electron barriers that were calculated at 0.6 eV or less, with 1.5 eV or more for holes, were 0.5 eV too low on average. About a fifth of the library was added after this comparison: most of its magnets, ordered alloys and semimetals, every crystal of over 24 atoms, and those with Pr, Nd or a noble gas. Eleven electron barriers with those metals, seven of them Cr's, were then 0.77 eV off, or 0.43 without Cr on BN, which was 2.2 eV too low. Three more were stopped unfinished.", "properties": {"electron barrier": {"bar": "missed, with an error in a change of substrate of 0.63 eV, against a bar of 0.40 and 1.31 for predicting no change", "least_change_taken_as_resolved": "0.65 eV"}, "hole barrier": {"bar": "missed, with an error in a change of substrate of 0.80 eV, against a bar of 0.40 and 1.71 for predicting no change", "least_change_taken_as_resolved": "0.8 eV"}}, "failed": {"a barrier's change between two metals on one substrate": "an error of 0.44 eV, against a bar of 0.40 and 0.38 for predicting no change", "work of separation": "an error in a change of 1.04 J/m², against a bar of 0.45 and 0.54 for predicting no change"}}, "known_limit": "Against measurements of liquid metals on crystals with a gap, this method's works of separation did worse than predicting no change. They are those of ideal, clean faces, and can be many times the measured ones, above all on diamond, SiC and nitrides.", "warnings": ["VN is taken to have no magnetic order, and so has no spin here, whether or not r²SCAN would give it a moment.", "Nothing tests how far the two crystals would react in time, or whether this interface could be grown. Other faces, endings or oxygen contents can give very different values."], "caution": "Some of these results are doubtful; see the notes after them.", "substrate": {"formula": "KAuO2", "space_group": "Pmmm", "lattice_lengths_A": [3.025, 3.519, 5.806], "face": "(010)", "cells_in_the_ending": 2, "outer_planes_before_relaxing": "K, Au₂O₄ at 1.8 Å", "on_the_relaxed_bare_face": "each element's outermost atom lies at a depth of 0.0 Å for K, 1.5 Å for Au and 1.5 Å for O", "hse06_gap_eV": 2.9, "r2scan_rvv10_gap_without_spin_orbit_coupling_eV": 1.52, "spin_orbit_coupling_included": true, "bare_ionisation_energy_eV": 3.89, "bare_electron_affinity_eV": 0.99}, "film": {"formula": "VN", "space_group": "Fm-3m", "lattice_lengths_A": [4.099, 4.099, 4.099], "face": "(100)", "cells_in_the_ending": 1, "outer_planes_before_relaxing": "VN, VN at 2.0 Å", "on_the_relaxed_bare_face": "each element's outermost atom lies at a depth of 0.0 Å for N and 0.3 Å for V", "note": "The lattice lengths are the unstrained crystal's, and the bare levels the strained film's.", "bare_work_function_eV": 3.61}, "fit": "4 cells of VN(100) on 2 of KAuO₂(010), with [01-1] along [001], in 35.1 Å² and 104 atoms; the film is strained by +4.3% and +0.1% in the plane and −1.0% along its normal", "values": {"electron_barrier_eV": 1.81, "hole_barrier_eV": 1.09, "work_of_separation_J_per_m2": 0.32, "shortest_distance_across_A": 2.76, "interface_dipole_eV": 0.81}, "standard_errors": {}, "definitions": {"electron_barrier_eV": "The substrate's conduction edge less the Fermi level.", "hole_barrier_eV": "The Fermi level less the substrate's valence edge.", "work_of_separation_J_per_m2": "The energy to part the interface into two relaxed slabs, with the film still strained.", "shortest_distance_across_A": "The shortest distance between an atom of the substrate and one of the film.", "interface_dipole_eV": "How far joining raises the film's levels against the substrate's, from where a common vacuum level puts them."}, "search": ["the learned potential PET-MAD, with D3's dispersion, relaxed 32 placings, and has a work of separation of 0.42 J/m² for this one", "KAuO₂(010) is made neutral by a partly filled outer plane, and ends, before relaxing and in 2 cells of its face, in K, Au₂O₄ at 1.8 Å", "VN ends, before relaxing and in one cell of its face, in VN, VN at 2.0 Å"], "other_endings": [], "bonding": "shortest distance across 2.76 Å (N–K, the film's atom first); contacts within 1.17 times their covalent radii and 0.7 Å of both atoms' shortest: N–K 2.8 per nm² at 2.76 Å, V–K 2.8 per nm² at 3.41 Å", "structure": {"cell_A": [[0.0, 5.806, 0.0], [-6.05, 0.0, 0.0], [0.0, 0.0, 50.4]], "symbols": "K Au O O Au O O K K Au O O Au O O K K Au O O Au O O K K Au O O Au O O K K Au O O Au O O K K Au O O Au O O K K Au O O Au O O K V N V N V N V N V N V N V N V N V N V N V N V N V N V N V N V N V N V N V N V N V N V N V N V N", "substrate_atoms": 56, "positions_from_the_learned_potential_A": [[-6.04, 5.8, 6.86], [-6.05, 2.9, 8.42], [-1.5, 1.58, 8.38], [-1.51, 4.22, 8.38], [-3.02, 2.9, 8.37], [-4.54, 1.58, 8.38], [-4.54, 4.23, 8.38], [-6.05, 0.0, 10.21], [-3.02, 0.0, 10.03], [-6.05, 2.9, 11.91], [-1.51, 1.58, 11.91], [-1.51, 4.23, 11.91], [-3.02, 2.9, 11.92], [-4.54, 1.58, 11.91], [-4.54, 4.23, 11.91], [0.0, 0.0, 13.66], [-3.02, 0.0, 13.66], [0.0, 2.9, 15.42], [-1.51, 1.57, 15.42], [-1.51, 4.24, 15.42], [-3.02, 2.9, 15.42], [-4.54, 1.57, 15.42], [-4.54, 4.24, 15.42], [0.0, 0.0, 17.18], [-3.02, 0.0, 17.18], [0.0, 2.9, 18.94], [-1.51, 1.57, 18.94], [-1.51, 4.24, 18.94], [-3.02, 2.9, 18.94], [-4.54, 1.57, 18.94], [-4.54, 4.24, 18.94], [0.0, 0.0, 20.7], [-3.02, 0.0, 20.7], [0.0, 2.9, 22.46], [-1.51, 1.57, 22.46], [-1.51, 4.24, 22.46], [-3.02, 2.9, 22.46], [-4.54, 1.57, 22.46], [-4.54, 4.24, 22.46], [0.0, 0.0, 24.22], [-3.02, 0.0, 24.22], [-0.0, 2.91, 25.97], [-1.51, 1.58, 25.97], [-1.51, 4.23, 25.98], [-3.03, 2.91, 25.97], [-4.54, 1.58, 25.96], [-4.54, 4.24, 25.98], [-0.01, 0.0, 27.9], [-3.03, 0.01, 27.63], [-0.0, 2.92, 29.53], [-1.52, 1.6, 29.49], [-1.52, 4.23, 29.54], [-3.03, 2.92, 29.48], [-4.54, 1.61, 29.48], [-4.54, 4.23, 29.53], [-3.03, 0.03, 30.81], [-0.01, 2.5, 43.32], [-1.51, 3.95, 43.54], [-1.51, 1.04, 41.52], [-6.05, 2.5, 41.44], [-0.01, 2.49, 39.42], [-1.52, 1.04, 39.42], [-1.48, 0.88, 37.46], [-0.05, 2.5, 37.4], [-0.01, 2.4, 35.34], [-1.58, 1.04, 35.42], [-1.36, 1.17, 33.54], [-6.03, 2.57, 33.26], [-0.01, 5.4, 43.32], [-1.51, 1.05, 43.54], [-1.51, 3.95, 41.52], [-6.05, 5.4, 41.44], [-0.01, 5.4, 39.42], [-1.52, 3.95, 39.42], [-1.48, 4.15, 37.47], [-5.94, 5.42, 37.42], [-6.05, 5.57, 35.39], [-1.42, 3.97, 35.42], [-1.57, 3.86, 33.53], [-6.02, 5.46, 33.39], [-3.03, 2.5, 43.32], [-4.54, 3.95, 43.54], [-4.54, 1.04, 41.52], [-3.02, 2.5, 41.44], [-3.03, 2.49, 39.42], [-4.55, 1.04, 39.42], [-4.5, 1.25, 37.51], [-2.93, 2.52, 37.4], [-3.0, 2.61, 35.34], [-4.46, 1.07, 35.43], [-4.62, 1.19, 33.55], [-2.99, 2.46, 33.26], [-3.03, 5.4, 43.32], [-4.54, 1.05, 43.54], [-4.54, 3.95, 41.52], [-3.02, 5.4, 41.44], [-3.03, 5.4, 39.42], [-4.55, 3.95, 39.42], [-4.51, 3.8, 37.49], [-3.09, 5.41, 37.42], [-3.02, 5.22, 35.38], [-4.6, 3.95, 35.42], [-4.44, 3.84, 33.54], [-3.01, 5.37, 33.43]], "relaxed_positions_A": [[-6.04, 5.8, 6.86], [-6.05, 2.9, 8.42], [-1.5, 1.58, 8.38], [-1.51, 4.22, 8.38], [-3.02, 2.9, 8.37], [-4.54, 1.58, 8.38], [-4.54, 4.23, 8.38], [-6.05, 0.0, 10.21], [-3.02, 0.0, 10.03], [-6.05, 2.9, 11.91], [-1.51, 1.58, 11.91], [-1.51, 4.23, 11.91], [-3.02, 2.9, 11.92], [-4.54, 1.58, 11.91], [-4.54, 4.23, 11.91], [0.0, 0.0, 13.66], [-3.02, 0.0, 13.66], [0.0, 2.9, 15.42], [-1.51, 1.57, 15.42], [-1.51, 4.24, 15.42], [-3.02, 2.9, 15.42], [-4.54, 1.57, 15.42], [-4.54, 4.24, 15.42], [0.0, 0.0, 17.18], [-3.02, 0.0, 17.18], [0.0, 2.9, 18.94], [-1.51, 1.57, 18.94], [-1.51, 4.24, 18.94], [-3.02, 2.9, 18.94], [-4.54, 1.57, 18.94], [-4.54, 4.24, 18.94], [0.0, 0.0, 20.7], [-3.02, 0.0, 20.7], [0.0, 2.9, 22.46], [-1.51, 1.57, 22.46], [-1.51, 4.24, 22.46], [-3.02, 2.9, 22.46], [-4.54, 1.57, 22.46], [-4.54, 4.24, 22.46], [0.0, 0.0, 24.22], [-3.02, 0.0, 24.22], [-0.0, 2.91, 25.97], [-1.51, 1.58, 25.97], [-1.51, 4.24, 25.98], [-3.03, 2.91, 25.97], [-4.54, 1.58, 25.96], [-4.54, 4.24, 25.98], [-0.01, 0.02, 27.86], [-3.03, 0.02, 27.62], [-0.01, 2.93, 29.49], [-1.52, 1.62, 29.47], [-1.52, 4.25, 29.52], [-3.03, 2.93, 29.45], [-4.54, 1.62, 29.44], [-4.54, 4.25, 29.5], [-3.04, 0.05, 30.81], [0.03, 2.44, 43.4], [-1.48, 3.9, 43.63], [-1.48, 0.99, 41.61], [-6.01, 2.44, 41.53], [0.02, 2.44, 39.51], [-1.49, 0.99, 39.51], [-1.47, 0.82, 37.49], [-0.04, 2.44, 37.48], [0.02, 2.29, 35.4], [-1.58, 0.98, 35.49], [-1.28, 1.07, 33.62], [-6.05, 2.53, 33.32], [0.03, 5.34, 43.4], [-1.48, 0.99, 43.63], [-1.48, 3.89, 41.61], [-6.01, 5.34, 41.53], [0.02, 5.34, 39.51], [-1.49, 3.89, 39.51], [-1.46, 4.07, 37.5], [-5.91, 5.35, 37.54], [-6.02, 5.5, 35.58], [-1.38, 3.9, 35.48], [-1.66, 3.8, 33.61], [-5.99, 5.44, 33.49], [-3.0, 2.44, 43.4], [-4.51, 3.9, 43.63], [-4.5, 0.99, 41.61], [-2.99, 2.44, 41.53], [-3.0, 2.44, 39.51], [-4.51, 0.99, 39.51], [-4.49, 1.22, 37.57], [-2.89, 2.45, 37.48], [-2.99, 2.6, 35.4], [-4.41, 0.98, 35.51], [-4.59, 1.15, 33.64], [-2.99, 2.34, 33.32], [-3.0, 5.34, 43.4], [-4.51, 0.99, 43.63], [-4.5, 3.89, 41.61], [-2.99, 5.34, 41.53], [-3.0, 5.34, 39.51], [-4.51, 3.89, 39.51], [-4.48, 3.7, 37.55], [-3.07, 5.35, 37.53], [-3.0, 5.16, 35.55], [-4.61, 3.9, 35.49], [-4.48, 3.77, 33.62], [-3.01, 5.25, 33.5]], "largest_force_eV_per_A": 0.075}, "notes_on_the_results": {"warnings": ["KAuO₂'s bare levels, and so the dipole, are those of its partly filled plane, and may be far from a real surface's. So may the line-up, where the crystals hardly bond."]}, "run_times": ["structure search with the learned potential PET-MAD and D3 (104 atoms): 166 s on 16 vCPUs (Intel Xeon).", "r²SCAN+rVV10 potentials and edges of a bulk crystal in our DFT code (4 atoms): 5 s on 16 vCPUs (AMD EPYC).", "HSE06 band edges of a bulk crystal in our DFT code (4 atoms): 8 s on 16 vCPUs (Intel Xeon).", "r²SCAN+rVV10 relaxation of a slab in our DFT code, 3 runs (48 to 104 atoms): 65 to 1,062 s each on 16 vCPUs (AMD EPYC).", "r²SCAN+rVV10 single point of a slab in our DFT code, 3 runs (48 to 104 atoms): 28 to 276 s each on 16 vCPUs (AMD EPYC)."]}